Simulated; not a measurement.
{"series": "Single impacts of Ar at 50 eV on bare Si(100), with buckled dimers (p(2×2)), along the normal", "what_changes": "the aim", "about": "These values are gathered from the members' own records, and the series may have further members that aren't given here. A pair of members is compared in the methods that have both. The methods disagree on it if two put it in opposite orders, each by more than any stated margin, and it's otherwise too close to tell if one is within that margin. Signs are counted likewise. A percentage is null where the mean size is within the margin. Agreement between methods doesn't show that they're right.", "quantities": [{"quantity": "the share of its energy that the projectile takes away, in %", "methods_and_checks": ["Each value is from one trajectory of a neutral atom into a slab at rest, by Born–Oppenheimer dynamics in VASP in the functional that is named. It hasn't been checked against measurements. The periodic cells are small, which can change what leaves and the damage. Such cells were tested against much larger ones with Ar, on a learned potential. Where either cell lost an atom off its top, both lost as many in about 70%. The counts of broken bonds differed by 28% of their mean. Bonds are judged by distance."], "members": [{"member": "a point 0.1 Å from the highest Si atom", "note": "In r²SCAN: The Ar is reflected, and keeps 1.15 eV (2.3% of its energy). Nothing else leaves within 529 fs. Once relaxed, atoms of the slab that have moved by over 1 Å: 4 Si (the deepest began 5.5 Å beneath the host's top), of which 2 took a like atom's place. The furthest move is 4.53 Å. Bonds between its remaining atoms that are broken: 11 Si–Si. New ones: 17 Si–Si (2.32 to 2.76 Å). Its own record lists a doubt.", "r²SCAN": 2.3}, {"member": "a point 0.1 Å from the middle of the widest gap between the top atoms", "note": "In r²SCAN: The Ar is reflected, and keeps 1.21 eV (2.4% of its energy). Knocked out through the back: Si. The impact reaches the slab's back, so the slab wasn't relaxed. Its own record lists a doubt.", "r²SCAN": 2.4}, {"member": "point 1 of an evenly scattered sequence", "note": "In r²SCAN: The Ar is reflected, and keeps 3.41 eV (6.8% of its energy). Nothing else leaves within 429 fs. Once relaxed, atoms of the slab that have moved by over 1 Å: 11 Si (the deepest began 4.1 Å beneath the host's top), of which 2 took a like atom's place. The furthest move is 4.57 Å. Bonds between its remaining atoms that are broken: 11 Si–Si. New ones: 22 Si–Si (2.36 to 2.72 Å). Its own record lists a doubt.", "r²SCAN": 6.8}, {"member": "point 2 of an evenly scattered sequence", "note": "In r²SCAN: The Ar is reflected, and keeps 1.96 eV (3.9% of its energy). Nothing else leaves within 377 fs. Once relaxed, atoms of the slab that have moved by over 1 Å: 8 Si (the deepest began 6.9 Å beneath the host's top), of which 4 took a like atom's place. The furthest move is 6.98 Å. Bonds between its remaining atoms that are broken: 15 Si–Si. New ones: 25 Si–Si (2.31 to 2.76 Å). Its own record lists a doubt.", "r²SCAN": 3.9}]}, {"quantity": "the projectile's greatest depth beneath the host's highest atom, in Å", "methods_and_checks": ["Each value is from one trajectory of a neutral atom into a slab at rest, by Born–Oppenheimer dynamics in VASP in the functional that is named. It hasn't been checked against measurements."], "members": [{"member": "a point 0.1 Å from the highest Si atom", "note": "Its own record lists a doubt.", "r²SCAN": 0.54}, {"member": "a point 0.1 Å from the middle of the widest gap between the top atoms", "note": "Its own record lists a doubt.", "r²SCAN": 3.8}, {"member": "point 1 of an evenly scattered sequence", "note": "Its own record lists a doubt.", "r²SCAN": 2.78}, {"member": "point 2 of an evenly scattered sequence", "note": "Its own record lists a doubt.", "r²SCAN": 2.8}]}, {"quantity": "the greatest kinetic energy of any of the slab's atoms, in eV", "methods_and_checks": ["Each value is from one trajectory of a neutral atom into a slab at rest, by Born–Oppenheimer dynamics in VASP in the functional that is named. It hasn't been checked against measurements."], "members": [{"member": "a point 0.1 Å from the highest Si atom", "note": "Its own record lists a doubt.", "r²SCAN": 42.29}, {"member": "a point 0.1 Å from the middle of the widest gap between the top atoms", "note": "Its own record lists a doubt.", "r²SCAN": 36.97}, {"member": "point 1 of an evenly scattered sequence", "note": "Its own record lists a doubt.", "r²SCAN": 12.03}, {"member": "point 2 of an evenly scattered sequence", "note": "Its own record lists a doubt.", "r²SCAN": 26.29}]}, {"quantity": "the potential energy at the step with the greatest force on the projectile, in eV", "methods_and_checks": ["Single points in VASP on structures from one r²SCAN trajectory for each member, counted from the slab at rest and the projectile far away. All the methods share those structures, and what an impact leaves is partly chance, so their agreement doesn't make a jump between members a trend. No such energy has been checked against a measurement."], "members": [{"member": "a point 0.1 Å from the highest Si atom", "note": "Its own record lists a doubt.", "r²SCAN": 20.04, "r²SCAN+rVV10": 19.91, "PBEsol": 19.45, "RPBE": 20.61}, {"member": "a point 0.1 Å from the middle of the widest gap between the top atoms", "note": "Its own record lists a doubt.", "r²SCAN": 24.2, "r²SCAN+rVV10": 24.02, "PBEsol": 23.04, "RPBE": 24.68}, {"member": "point 1 of an evenly scattered sequence", "note": "Its own record lists a doubt.", "r²SCAN": 15.59, "r²SCAN+rVV10": 15.42, "PBEsol": 14.68, "RPBE": 16.06}, {"member": "point 2 of an evenly scattered sequence", "note": "Its own record lists a doubt.", "r²SCAN": 19.75, "r²SCAN+rVV10": 19.58, "PBEsol": 18.8, "RPBE": 20.37}], "agreement": {"margin": 0.2, "all methods": {"on_each_member's_sign": {"agree": 4, "disagree": 0}, "on_each_pair's_order": {"agree": 6, "disagree": 0}}, "r²SCAN+rVV10 against r²SCAN": {"on_each_member's_sign": {"agree": 4, "disagree": 0}, "on_each_pair's_order": {"agree": 6, "disagree": 0}, "mean_difference": -0.163, "mean_absolute_difference_as_percent_of_the_mean_size": 0.8, "mean_absolute_difference_in_changes_between_members_as_percent_of_their_mean_size": 0.6}, "PBEsol against r²SCAN": {"on_each_member's_sign": {"agree": 4, "disagree": 0}, "on_each_pair's_order": {"agree": 6, "disagree": 0}, "mean_difference": -0.902, "mean_absolute_difference_as_percent_of_the_mean_size": 4.5, "mean_absolute_difference_in_changes_between_members_as_percent_of_their_mean_size": 6.7}, "RPBE against r²SCAN": {"on_each_member's_sign": {"agree": 4, "disagree": 0}, "on_each_pair's_order": {"agree": 6, "disagree": 0}, "mean_difference": 0.535, "mean_absolute_difference_as_percent_of_the_mean_size": 2.7, "mean_absolute_difference_in_changes_between_members_as_percent_of_their_mean_size": 2.1}}}, {"quantity": "the lasting energy of the relaxed slab and of all that left it, in eV", "methods_and_checks": ["Single points in VASP on structures from one r²SCAN trajectory for each member, counted from the slab at rest and the projectile far away. All the methods share those structures, and what an impact leaves is partly chance, so their agreement doesn't make a jump between members a trend. No such energy has been checked against a measurement. The periodic cells are small, which can change what leaves and the damage. Such cells were tested against much larger ones with Ar, on a learned potential. Where either cell lost an atom off its top, both lost as many in about 70%. The counts of broken bonds differed by 28% of their mean. Bonds are judged by distance."], "members": [{"member": "a point 0.1 Å from the highest Si atom", "note": "One k-point couples the damage to its periodic images, so each method's value includes +1.23 eV, by which a shifted 2×2 mesh changes r²SCAN's on the same structures. Its own record lists a doubt.", "r²SCAN": 6.51, "r²SCAN+rVV10": 6.37, "PBEsol": 4.74, "RPBE": 5.97}, {"member": "a point 0.1 Å from the middle of the widest gap between the top atoms", "note": "The impact reaches the slab's back, so the slab wasn't relaxed. Its own record lists a doubt."}, {"member": "point 1 of an evenly scattered sequence", "note": "One k-point couples the damage to its periodic images, so each method's value includes +1.43 eV, by which a shifted 2×2 mesh changes r²SCAN's on the same structures. Its own record lists a doubt.", "r²SCAN": 11.71, "r²SCAN+rVV10": 11.56, "PBEsol": 9.43, "RPBE": 10.31}, {"member": "point 2 of an evenly scattered sequence", "note": "One k-point couples the damage to its periodic images, so each method's value includes +1.01 eV, by which a shifted 2×2 mesh changes r²SCAN's on the same structures. Its own record lists a doubt."}]}]}